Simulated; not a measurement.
{"property": "structure and energy of a dislocation's core", "host": "SiC", "host_structure": "zinc-blende", "dislocation": "Frank partial of interstitial type", "burgers_vector": "1/3⟨111⟩, 2.52 Å long", "line": "⟨110⟩", "fault_plane": "{111}", "form": "Si core: 5/7 ring, with every atom fourfold; C core: a bonding that a classical potential proposed (rings as seen along the line)", "series": "The Frank partial of interstitial type by host and by form, and the dislocations of 3C-SiC.", "cell": "A periodic cell of 312 atoms, 6.2 Å long along the line, has two straight dislocations of opposite sign, joined by a ribbon of extrinsic stacking fault. Each lies 15 Å from the nearest other, and the cell was strained to cancel its mean stress, except along the line. The two cores are chemically unlike.", "method": "Plane-wave PAW DFT, at 0 K, with no vibrations or spin–orbit coupling. Every run has a cutoff of 330 eV (the middle of its fade, and below the program's default for many elements) and Gaussian smearing of 0.01 eV. r²SCAN relaxed the structures, at its own lattice. The values in HSE06 and a dielectric-dependent r²SCAN hybrid (15.3% exact exchange, which is 1/ε∞ in r²SCAN) are single points on those. Each supercell's energy follows the DFT code's search for lower electronic states, magnetic ones included. Forces are under 0.005 eV/Å on a 1×1×2 k-mesh that is shifted by a quarter step. The final energies and bands are on Γ-centred meshes, of 1×1×6 in r²SCAN, and 1×1×4 in HSE06 and the dielectric-dependent r²SCAN hybrid.", "search": "Classical potentials, fitted to other crystals of this sort or to this one, relaxed 7854 starts from elasticity, some after heating. DFT relaxed 3 of their low or well-known forms. The learned potential PET-MAD then relaxed 480 random leaps from the lowest, and DFT relaxed 2 of its other forms. Only neutral, stoichiometric cells of this period were tried.", "definition": "Energies are for each Å of one dislocation, as the mean of the two. The excess is over the same atoms in the perfect crystal, and depends on this cell. The core's energy is that less the array's anisotropic elastic energy and the fault's, such that a lone dipole of width d along x has 2 E_core + 2 K ln(d/b) + γd. So it depends on the choice of b as the core's radius. The excess volume is the cell's over the crystal's for the same atoms, at the crystal's length along the line. Forms are compared by the core's energy, with r²SCAN's elastic and fault energies in every method.", "known_errors": "This kind of calculation missed its check against measurements. Only 4 of 11 HSE06 level depths were within a factor of 1.5 (median error 61%), and those of partials in CdTe, ZnSe and GaN, which charge each other in these cells, were 680–850% too deep. r²SCAN matched 9 of 11 imaged forms, no better than guessing, missing AlN's edge and GaN's mixed core. Two spacings in CdTe were 1% and 11% too wide. Energies and bond lengths are unchecked. For the lowest forms of 12 partials and Lomer dislocations, a cell with 1.8 times the atoms changed the core's energy by 0.005 eV/Å (2%) on average, and the array's HSE06 gap by 0.05 eV (5%). Split and metallic cores can change several times as much. In 19 random cases, twice as many leaps from another seed found a lower form twice, by up to 0.015 eV/Å (4%), and once missed the first search's, by 0.07 eV/Å (12%). In 58 tests of r²SCAN, PBEsol and RPBE on small cells, these settings gave forces within 0.5% of those at 600 eV with the default cores.", "doubts": ["Some of these results are doubtful; see the notes after them."], "excess_energy_eV_per_ang": {"r²SCAN": 2.667, "HSE06": 2.657, "dielectric-dependent r²SCAN hybrid": 2.752}, "agreement": "They span 0.095 eV/Å, or 4% of their mean size.", "in_r²SCAN": {"core_energy_eV_per_ang": 2.188, "elastic_energy_eV_per_ang": 0.481, "prefactor_K_eV_per_ang": 0.79, "fault_energy_mJ_per_m2": -2, "excess_volume_ang3_per_ang": 1.1, "crystal": {"lattice_ang": {"a": 4.356}, "stiffness_GPa": {"C11": 413, "C12": 134, "C44": 260}}}, "forms": {"energy_over_r²SCAN's_lowest_form_eV_per_ang": {"Si core: 5/7 ring, with every atom fourfold; C core: a bonding that the learned potential proposed (rings as seen along the line)": {"r²SCAN": 0.0, "HSE06": 0.0, "dielectric-dependent r²SCAN hybrid": 0.0}, "Si core: 5/7 ring, with every atom fourfold; C core: a bonding that a classical potential proposed (rings as seen along the line)": {"r²SCAN": 0.035, "HSE06": 0.023, "dielectric-dependent r²SCAN hybrid": 0.026}, "Si core: 5/7 ring, with every atom fourfold; C core: another bonding, which relaxed from the start '5/7 ring, with every atom fourfold' (rings as seen along the line)": {"r²SCAN": 0.069, "HSE06": 0.069, "dielectric-dependent r²SCAN hybrid": 0.068}}, "agreement": "No method puts another form more than 0.005 eV/Å below r²SCAN's lowest."}, "Kohn_Sham_levels": {"about": "In eV above the perfect crystal's valence edge, as the potential at the atoms farthest from the cores places it, and at the mesh's k-points. They include the shifts from the array's strain and its fault. Where has_gap is false, bands overlap or are partly filled. bands has up to four filled and four empty ones that reach into the gap (in a magnetic cell each is one spin's), each as its lowest and highest level, its filling, and at its end nearest mid-gap its shares within 2.3 bonds of the Si core and the C core (where an even spread gives 0.11).", "r²SCAN": {"crystal's_gap": 1.72, "highest_filled_level": 1.88, "lowest_empty_level": 1.96, "has_gap": true, "sum_of_the_moments'_sizes_muB": 0.89}, "HSE06": {"crystal's_gap": 2.23, "highest_filled_level": 2.18, "lowest_empty_level": 2.48, "has_gap": true, "sum_of_the_moments'_sizes_muB": 0.72, "bands": [[0.32, 0.63, 1.0, 0.0, 0.91], [0.53, 0.9, 1.0, 0.0, 0.91], [0.94, 2.12, 1.0, 0.1, 0.22], [1.07, 2.18, 1.0, 0.16, 0.1]]}, "dielectric-dependent r²SCAN hybrid": {"crystal's_gap": 2.6, "highest_filled_level": 2.32, "lowest_empty_level": 2.82, "has_gap": true, "sum_of_the_moments'_sizes_muB": 0.9}}, "structure_in_r²SCAN": {"about": "z is along the line, and y normal to {111}. The atoms nearest to a core are given as element, x, y and z in Å from its middle, and Löwdin charge in e (less the cell's mean). Atoms count as bonded within 1.2 times the crystal's bond, and like ones that share no unlike neighbour within 1.22 times their covalent radii's sum and 1.4 bonds (1.5 if both lack a neighbour). A core is named after the element of most of its oddly bonded atoms.", "cell_ang": [[16.06, -16.3, -0.1], [16.2, 16.3, -0.18], [0.0, 0.0, 6.16]], "Si core": {"period_ang": 3.08, "in_6.16_ang_of_line": {"rings_of_3_4_5_or_7_atoms": {"5": 4, "7": 6}, "atoms_without_their_four_usual_neighbours": {"Si bonded to 2 C and 2 Si": 4}}, "shortest_and_longest_bonds_ang": {"Si–C": [1.8, 2.12], "Si–Si": [2.19, 2.35]}, "least_and_greatest_bond_angle_deg": [85, 136], "least_and_greatest_Voronoi_volume_percent_over_the_crystal's": [-11.8, 17.4], "electron's_potential_energy_around_it_over_the_far_atoms'_eV": -0.15, "atoms": ["Si 0.64 -0.86 5.79 0.58", "Si 0.64 -0.86 2.71 0.58", "Si 1.33 0.65 4.36 0.57", "Si 1.33 0.65 1.28 0.57", "C -0.98 -1.38 1.94 -0.99", "C -0.99 -1.38 5.03 -0.99", "Si -1.80 -0.52 0.33 0.96", "Si -1.80 -0.52 3.41 0.96", "C -1.64 1.59 3.22 -0.96", "C -1.64 1.59 0.14 -0.96", "C 1.02 2.41 1.54 -1.05", "C 1.02 2.41 4.62 -1.05", "Si 0.03 2.76 3.10 1.03", "Si 0.03 2.76 0.02 1.03", "C 2.07 -2.00 6.07 -1.08", "C 2.07 -2.00 2.99 -1.08", "C 3.09 0.27 4.50 -1.10", "C 3.09 0.27 1.42 -1.10", "Si 3.01 -1.54 4.54 1.13", "Si 3.01 -1.54 1.46 1.13", "Si -2.59 2.21 4.76 0.98", "Si -2.59 2.21 1.68 0.98", "Si -0.89 -3.33 4.84 1.02", "Si -0.89 -3.33 1.76 1.02"]}, "C core": {"period_ang": 6.16, "in_6.16_ang_of_line": {"rings_of_3_4_5_or_7_atoms": {"5": 3, "7": 5}, "atoms_without_their_four_usual_neighbours": {"C bonded to 1 C and 2 Si": 1, "C bonded to 1 C and 3 Si": 1, "C bonded to 2 C and 1 Si": 1, "C bonded to 2 C and 2 Si": 1}}, "shortest_and_longest_bonds_ang": {"Si–C": [1.76, 2.17], "C–C": [1.48, 1.5]}, "least_and_greatest_bond_angle_deg": [88, 139], "least_and_greatest_Voronoi_volume_percent_over_the_crystal's": [-20.2, 17.7], "electron's_potential_energy_around_it_over_the_far_atoms'_eV": 0.12, "atoms": ["C 0.01 -0.10 6.05 -0.31", "C 0.41 0.37 3.85 -0.59", "C -0.03 -0.77 4.71 -0.52", "C 0.26 -0.73 1.21 -0.74", "Si -1.66 -0.63 1.54 1.11", "Si -0.94 1.52 3.17 1.08", "Si -0.99 1.49 6.14 1.06", "Si 1.89 0.46 1.44 0.98", "Si -1.87 -0.65 4.64 1.16", "C -1.80 1.15 1.59 -1.13", "Si 2.07 0.78 4.43 1.04", "C -1.96 1.14 4.62 -1.14", "Si 0.26 -2.62 1.41 1.02", "Si 0.18 -2.63 4.54 1.05", "C 2.82 -0.07 6.01 -0.97", "C -2.52 -1.28 3.04 -1.11", "C -2.56 -1.28 0.04 -1.12", "C 2.93 -0.08 2.94 -1.00", "C 1.12 -3.04 2.99 -1.03", "C 1.89 2.63 1.47 -0.96", "C 1.15 -3.13 6.04 -1.04", "C -0.72 3.31 6.12 -1.07", "C -0.72 3.33 3.08 -1.07", "C 2.02 2.77 4.54 -1.01", "Si 2.83 -2.10 6.03 1.00", "Si 2.85 -2.08 2.98 1.01"]}}, "notes_on_the_results": {"doubts": ["In r²SCAN this cell has little or no gap, so its energy and structure may depend on the few k-points along the line, and a hybrid's gap or moments there can be false.", "The DFT code warned of gap_may_close in HSE06 and the dielectric-dependent r²SCAN hybrid."]}, "run_times": ["r²SCAN relaxations of a clean dipole's atoms and cell, in the DFT code, 3 runs (312 atoms): 950 to 1,520 s each on 8 vCPUs (AMD EPYC).", "r²SCAN band edges of a clean dipole, in the DFT code, 2 runs (312 atoms): 80 to 109 s each on 16 vCPUs (AMD EPYC).", "r²SCAN band edges of a clean dipole, in the DFT code (312 atoms): 33 s on one H200.", "r²SCAN single point of a clean dipole, with a search for lower electronic states, in the DFT code (312 atoms): 371 s on 16 vCPUs (AMD EPYC).", "HSE06 single point of a clean dipole, with a search for lower electronic states, in the DFT code (312 atoms): 36 s on one H100.", "dielectric-dependent r²SCAN hybrid single point of a clean dipole, with a search for lower electronic states, in the DFT code (312 atoms): 44 s on one H100.", "r²SCAN relaxations of the stacking fault alone, in the DFT code (14 atoms): 22 s on 8 vCPUs (AMD EPYC).", "a search for other forms of the cores, with the learned potential PET-MAD, 3 runs (312 atoms): 428 to 742 s each on 16 vCPUs (AMD EPYC, Intel Xeon).", "r²SCAN single point of the perfect supercell, with a search for lower electronic states, in the DFT code (288 atoms): 140 s on 8 vCPUs (AMD EPYC).", "HSE06 single point of the perfect supercell, with a search for lower electronic states, in the DFT code (288 atoms): 17 s on one H100.", "dielectric-dependent r²SCAN hybrid single point of the perfect supercell, with a search for lower electronic states, in the DFT code (288 atoms): 25 s on one H200."]}